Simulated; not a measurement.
{"material": "Pnma LaYO₃(110) on Pmc2₁ InGaN₂(100) [wurtzite (11-20)]", "family": "junctions of semiconductors and insulators", "design": {"substrate": "InGaN2", "film": "LaYO3", "fit": 1}, "method": "One abrupt interface between two stoichiometric slabs in vacuum, at 0 K, with the film strained to the substrate. Indices are on the axes of each space group's standard setting. Each crystal was relaxed beforehand in r²SCAN+rVV10 in VASP. The learned potential PET-MAD ranked its faces and endings, and with D3 chose the arrangement, and but for magnetic metals and some other magnets set the film's thinning and inner displacements and each slab's far face, which DFT holds as they are. r²SCAN+rVV10 in our DFT code (PAW, 480 eV, dipole correction) relaxed up to 6 Å on each side of the interface, and the same atoms of each slab alone, for up to three pairs of endings. The values are those of the pair with the highest work of separation less the cost of its two cuts, which is the potential's less what the bare slabs gain in DFT. Band edges are those of the unstrained bulk crystals in HSE06, plus any spin–orbit shift from r²SCAN in VASP, lined up by the atoms' potentials in each slab's middle, and followed to the interface along any field there.", "check_against_measurements": {"summary": "The valence offsets were compared with published measurements on 103 pairs, whatever face was measured, and the conduction offsets on 40, many of them derived from measured gaps. They were 0.91 and 0.93 eV off (root mean square). Half of the valence offsets were within 0.38 eV, but 19 missed by over 1 eV, and the worst by 3.9 eV. Sorted afterwards, those with a face that is said to be made neutral by a partly filled plane, or with a warning of a field, did no better than predicting no change, and those with a gap of over 6 eV were about 1.2 eV off. The work and the dipole are unchecked. About a fifth of the library was added after this comparison: most of its magnets, ordered alloys and semimetals, every crystal of over 24 atoms, and those with Pr, Nd or a noble gas.", "properties": {"valence offset": {"bar": "missed, with a mean error in a change of 0.92 eV, against a bar of 0.35 and 1.76 for predicting no change", "least_change_taken_as_resolved": "0.95 eV"}, "conduction offset": {"bar": "missed, with a mean error in a change of 0.70 eV, against a bar of 0.35 and 1.42 for predicting no change", "least_change_taken_as_resolved": "0.95 eV"}}}, "warnings": ["Under this face, InGaN₂'s ordered cell has planes with unlike shares of In and Ga, where a random alloy's are alike. So its bare levels and the values belong to this ordering and ending, and needn't be the alloy's.", "InGaN₂ is a small ordered cell, which stands for a crystal whose mixed atoms are usually disordered. Its gap and band edges may differ from a random one's by a few tenths of an eV.", "Nothing tests how far the two crystals would react in time, or whether this interface could be grown. Other faces, endings or oxygen contents can give very different values."], "caution": "Some of these results are doubtful; see the notes after them.", "substrate": {"formula": "InGaN2", "space_group": "Pmc2_1", "lattice_lengths_A": [3.341, 5.848, 5.45], "face": "(100)", "cells_in_the_ending": 1, "outer_planes_before_relaxing": "Ga₂N₂, In₂N₂ at 1.7 Å", "on_the_relaxed_bare_face": "each element's outermost atom lies at a depth of 0.0 Å for N, 0.3 Å for Ga and 1.6 Å for In", "hse06_gap_eV": 1.59, "r2scan_rvv10_gap_without_spin_orbit_coupling_eV": 0.82, "spin_orbit_coupling_included": true, "bare_ionisation_energy_eV": 6.71, "bare_electron_affinity_eV": 5.11}, "film": {"formula": "LaYO3", "space_group": "Pnma", "lattice_lengths_A": [6.075, 8.487, 5.868], "face": "(110)", "cells_in_the_ending": 1, "outer_planes_before_relaxing": "La, O₂ at 0.4 Å, O at 0.9 Å, Y₂ at 1.5 Å (the cut goes through a plane of LaO₃, and leaves it partly filled, with O₂)", "on_the_relaxed_bare_face": "each element's outermost atom lies at a depth of 0.0 Å for La, 0.2 Å for O and 1.3 Å for Y", "note": "The lattice lengths are the unstrained crystal's, and the bare levels the strained film's.", "hse06_gap_eV": 6.36, "r2scan_rvv10_gap_without_spin_orbit_coupling_eV": 4.99, "spin_orbit_coupling_included": true, "bare_ionisation_energy_eV": 5.41, "bare_electron_affinity_eV": -0.94}, "fit": "1 cell of LaYO₃(110) on 2 of InGaN₂(100), with [001] along [010], in 63.7 Å² and 192 atoms; the film is strained by +4.4% and −0.3% in the plane and −1.2% along its normal", "values": {"valence_offset_eV": -1.27, "conduction_offset_eV": 3.49, "work_of_separation_J_per_m2": 1.92, "shortest_distance_across_A": 1.88, "interface_dipole_eV": -2.57, "alignment": "straddling (type I), with the lower conduction edge in InGaN₂ and the higher valence edge in InGaN₂"}, "standard_errors": {}, "definitions": {"valence_offset_eV": "The film's valence edge less the substrate's.", "conduction_offset_eV": "The film's conduction edge less the substrate's.", "work_of_separation_J_per_m2": "The energy to part the interface into two relaxed slabs, with the film still strained.", "shortest_distance_across_A": "The shortest distance between an atom of the substrate and one of the film.", "interface_dipole_eV": "How far joining raises the film's levels against the substrate's, from where a common vacuum level puts them."}, "search": ["the learned potential PET-MAD, with D3's dispersion, relaxed 32 placings of 2 pairs of endings, and has a work of separation of 1.91 J/m² for this one", "InGaN₂ ends, before relaxing and in one cell of its face, in Ga₂N₂, In₂N₂ at 1.7 Å", "LaYO₃ ends, before relaxing and in one cell of its face, in La, O₂ at 0.4 Å, O at 0.9 Å, Y₂ at 1.5 Å (the cut goes through a plane of LaO₃, and leaves it partly filled, with O₂)", "InGaN₂'s indices are on its ordered cell's axes, and its (100) is the (11-20) face of its parent wurtzite"], "other_endings": ["in the same DFT with InGaN₂ ending in In₂N₂, Ga₂N₂ at 1.7 Å, which ranks 0.22 J/m² behind: valence offset −1.48 eV, conduction offset +3.28 eV, dipole −1.59 eV and work of separation 1.70 J/m², with a bare ionisation energy of 5.53 eV for InGaN₂ and O–In nearest across (its joined cell's furthest atom, of Y, moved 1.25 Å; less sure, for a rearranged joined cell)"], "bonding": "shortest distance across 1.88 Å (O–Ga, the film's atom first); contacts within 1.17 times their covalent radii and 0.7 Å of both atoms' shortest: O–Ga 4.7 per nm² at 1.88–1.91 Å, La–N 1.6 per nm² at 2.32 Å, Y–N 4.7 per nm² at 2.36–2.80 Å, Y–Ga 1.6 per nm² at 3.06 Å", "structure": {"cell_A": [[0.0, 5.848, 0.0], [-10.899, 0.0, 0.0], [0.0, 0.0, 56.0]], "symbols": "In In N N Ga Ga N N In In N N Ga Ga N N In In N N Ga Ga N N In In N N Ga Ga N N In In N N Ga Ga N N In In N N Ga Ga N N In In N N Ga Ga N N In In N N Ga Ga N N In In N N Ga Ga N N In In N N Ga Ga N N In In N N Ga Ga N N In In N N Ga Ga N N In In N N Ga Ga N N In In N N Ga Ga N N La O O O Y Y O O La O O La O O Y Y O O La O O La O O Y Y O O La O O La O O Y Y O O La O O La O O Y Y O O La O O La O O Y Y O O La O O La O O Y Y O O La O O La O O Y Y O O O La", "substrate_atoms": 112, "positions_from_the_learned_potential_A": [[-5.34, 4.96, 6.96], [-2.61, 0.89, 6.96], [-3.28, 4.76, 6.85], [-0.56, 1.09, 6.85], [-2.72, 3.87, 8.47], [-5.45, 1.98, 8.47], [-0.78, 3.75, 8.46], [-3.5, 2.1, 8.46], [-5.45, 4.83, 10.17], [-2.72, 1.01, 10.17], [-3.27, 4.77, 10.17], [-0.55, 1.08, 10.17], [-2.72, 3.86, 11.83], [-5.44, 1.99, 11.83], [-0.77, 3.76, 11.83], [-3.5, 2.09, 11.83], [-5.45, 4.84, 13.5], [-2.72, 1.01, 13.5], [-3.28, 4.77, 13.5], [-0.55, 1.08, 13.5], [-2.72, 3.86, 15.17], [-5.44, 1.99, 15.17], [-0.77, 3.76, 15.17], [-3.5, 2.09, 15.17], [-5.45, 4.84, 16.84], [-2.72, 1.01, 16.84], [-3.28, 4.77, 16.84], [-0.55, 1.08, 16.84], [-2.72, 3.86, 18.51], [-5.44, 1.99, 18.51], [-0.77, 3.76, 18.51], [-3.5, 2.09, 18.51], [-5.45, 4.84, 20.18], [-2.72, 1.01, 20.18], [-3.28, 4.77, 20.18], [-0.55, 1.08, 20.18], [-2.72, 3.86, 21.85], [-5.44, 1.99, 21.85], [-0.77, 3.76, 21.85], [-3.5, 2.09, 21.85], [-5.45, 4.84, 23.52], [-2.72, 1.01, 23.52], [-3.28, 4.77, 23.52], [-0.55, 1.08, 23.52], [-2.7, 3.85, 25.13], [-5.43, 1.98, 25.19], [-0.76, 3.78, 25.25], [-3.48, 2.07, 25.23], [-5.51, 4.78, 26.97], [-2.76, 0.97, 26.93], [-3.34, 4.76, 26.79], [-0.6, 1.03, 26.77], [-2.65, 3.65, 28.12], [-5.42, 1.92, 28.57], [-0.88, 3.68, 28.68], [-3.47, 2.06, 28.72], [-10.79, 4.96, 6.96], [-8.06, 0.89, 6.96], [-8.73, 4.76, 6.85], [-6.01, 1.09, 6.85], [-8.17, 3.87, 8.47], [-10.9, 1.98, 8.47], [-6.23, 3.75, 8.46], [-8.95, 2.1, 8.46], [-10.9, 4.83, 10.17], [-8.17, 1.01, 10.17], [-8.72, 4.77, 10.17], [-6.0, 1.08, 10.17], [-8.17, 3.86, 11.83], [-10.89, 1.99, 11.83], [-6.22, 3.76, 11.83], [-8.95, 2.09, 11.83], [-10.9, 4.84, 13.5], [-8.17, 1.01, 13.5], [-8.73, 4.77, 13.5], [-6.0, 1.08, 13.5], [-8.17, 3.86, 15.17], [-10.89, 1.99, 15.17], [-6.22, 3.76, 15.17], [-8.95, 2.09, 15.17], [-10.9, 4.84, 16.84], [-8.17, 1.01, 16.84], [-8.73, 4.77, 16.84], [-6.0, 1.08, 16.84], [-8.17, 3.86, 18.51], [-10.89, 1.99, 18.51], [-6.22, 3.76, 18.51], [-8.95, 2.09, 18.51], [-10.9, 4.84, 20.18], [-8.17, 1.01, 20.18], [-8.73, 4.77, 20.18], [-6.0, 1.08, 20.18], [-8.17, 3.86, 21.85], [-10.89, 1.99, 21.85], [-6.22, 3.76, 21.85], [-8.95, 2.09, 21.85], [-10.9, 4.84, 23.52], [-8.17, 1.01, 23.52], [-8.73, 4.77, 23.52], [-6.0, 1.08, 23.52], [-8.17, 3.88, 25.16], [-0.0, 1.99, 25.16], [-6.22, 3.76, 25.22], [-8.96, 2.11, 25.16], [-10.9, 4.82, 27.01], [-8.11, 1.06, 26.79], [-8.73, 4.86, 26.79], [-5.94, 1.05, 26.87], [-8.14, 3.91, 28.35], [-10.87, 2.0, 28.29], [-6.24, 3.68, 28.65], [-8.99, 2.23, 28.31], [-6.76, 4.63, 49.15], [-4.69, 5.58, 48.85], [-6.47, 2.5, 48.72], [-9.0, 3.89, 48.46], [-8.45, 1.89, 47.77], [-3.06, 4.66, 47.77], [-7.14, 0.03, 47.25], [-10.29, 1.01, 46.9], [-5.06, 1.48, 47.04], [-1.35, 3.73, 46.69], [-2.82, 0.53, 46.58], [-10.02, 4.62, 46.5], [-4.52, 3.81, 46.43], [-7.79, 2.83, 45.99], [-6.58, 4.64, 45.4], [-1.12, 1.77, 45.62], [-5.29, 0.51, 44.87], [-8.59, 5.37, 44.53], [-3.02, 4.76, 44.47], [-10.44, 2.84, 44.34], [-0.91, 5.85, 44.15], [-8.3, 1.81, 43.97], [-2.71, 2.48, 43.96], [-6.05, 3.46, 43.65], [-4.77, 1.71, 43.04], [-10.22, 4.63, 43.04], [-3.49, 5.8, 42.44], [-6.79, 0.95, 42.12], [-1.28, 1.59, 42.07], [-8.59, 3.52, 41.9], [-10.0, 0.58, 41.73], [-6.42, 4.51, 41.57], [-0.9, 3.88, 41.52], [-4.19, 2.86, 41.2], [-2.92, 4.63, 40.6], [-8.37, 1.71, 40.6], [-1.65, 0.55, 40.0], [-4.95, 5.39, 39.68], [-10.33, 4.75, 39.63], [-6.75, 2.83, 39.47], [-8.15, 5.75, 39.3], [-4.56, 1.83, 39.13], [-9.95, 2.47, 39.08], [-2.36, 3.46, 38.76], [-1.08, 1.71, 38.16], [-6.53, 4.63, 38.16], [-10.7, 5.8, 37.55], [-3.1, 0.95, 37.24], [-8.49, 1.59, 37.19], [-4.9, 3.52, 37.02], [-6.31, 0.58, 36.85], [-2.73, 4.51, 36.69], [-8.1, 3.88, 36.64], [-0.5, 2.86, 36.32], [-10.13, 4.63, 35.72], [-4.68, 1.71, 35.72], [-8.76, 0.49, 35.21], [-1.27, 5.42, 34.69], [-6.67, 4.81, 34.74], [-3.09, 2.96, 34.66], [-4.57, 5.79, 34.35], [-1.03, 1.86, 34.13], [-6.29, 2.49, 34.34], [-9.69, 3.56, 33.8], [-8.33, 1.84, 33.55], [-2.99, 4.69, 33.16], [-7.06, 0.04, 32.62], [-10.06, 0.95, 32.47], [-5.15, 1.62, 32.32], [-1.36, 3.46, 32.13], [-2.75, 0.83, 32.16], [-10.32, 4.67, 31.78], [-4.52, 3.8, 31.78], [-7.4, 2.82, 31.75], [-6.36, 4.55, 30.82], [-1.93, 2.02, 30.58], [-6.0, 0.87, 30.04], [-8.58, 4.8, 30.0], [-0.18, 1.0, 29.89], [-8.52, 1.31, 30.37]], "relaxed_positions_A": [[-5.34, 4.96, 6.96], [-2.61, 0.89, 6.96], [-3.28, 4.76, 6.85], [-0.56, 1.09, 6.85], [-2.72, 3.87, 8.47], [-5.45, 1.98, 8.47], [-0.78, 3.75, 8.46], [-3.5, 2.1, 8.46], [-5.45, 4.83, 10.17], [-2.72, 1.01, 10.17], [-3.27, 4.77, 10.17], [-0.55, 1.08, 10.17], [-2.72, 3.86, 11.83], [-5.44, 1.99, 11.83], [-0.77, 3.76, 11.83], [-3.5, 2.09, 11.83], [-5.45, 4.84, 13.5], [-2.72, 1.01, 13.5], [-3.28, 4.77, 13.5], [-0.55, 1.08, 13.5], [-2.72, 3.86, 15.17], [-5.44, 1.99, 15.17], [-0.77, 3.76, 15.17], [-3.5, 2.09, 15.17], [-5.45, 4.84, 16.84], [-2.72, 1.01, 16.84], [-3.28, 4.77, 16.84], [-0.55, 1.08, 16.84], [-2.72, 3.86, 18.51], [-5.44, 1.99, 18.51], [-0.77, 3.76, 18.51], [-3.5, 2.09, 18.51], [-5.45, 4.84, 20.18], [-2.72, 1.01, 20.18], [-3.28, 4.77, 20.18], [-0.55, 1.08, 20.18], [-2.72, 3.86, 21.85], [-5.44, 1.99, 21.85], [-0.77, 3.76, 21.85], [-3.5, 2.09, 21.85], [-5.45, 4.84, 23.52], [-2.72, 1.01, 23.52], [-3.28, 4.77, 23.52], [-0.55, 1.08, 23.52], [-2.7, 3.85, 25.14], [-5.43, 1.98, 25.2], [-0.76, 3.78, 25.24], [-3.48, 2.07, 25.23], [-5.51, 4.78, 26.98], [-2.76, 0.97, 26.94], [-3.34, 4.76, 26.79], [-0.61, 1.03, 26.76], [-2.66, 3.66, 28.14], [-5.41, 1.92, 28.58], [-0.87, 3.69, 28.64], [-3.47, 2.05, 28.71], [-10.79, 4.96, 6.96], [-8.06, 0.89, 6.96], [-8.73, 4.76, 6.85], [-6.01, 1.09, 6.85], [-8.17, 3.87, 8.47], [-10.9, 1.98, 8.47], [-6.23, 3.75, 8.46], [-8.95, 2.1, 8.46], [-10.9, 4.83, 10.17], [-8.17, 1.01, 10.17], [-8.72, 4.77, 10.17], [-6.0, 1.08, 10.17], [-8.17, 3.86, 11.83], [-10.89, 1.99, 11.83], [-6.22, 3.76, 11.83], [-8.95, 2.09, 11.83], [-10.9, 4.84, 13.5], [-8.17, 1.01, 13.5], [-8.73, 4.77, 13.5], [-6.0, 1.08, 13.5], [-8.17, 3.86, 15.17], [-10.89, 1.99, 15.17], [-6.22, 3.76, 15.17], [-8.95, 2.09, 15.17], [-10.9, 4.84, 16.84], [-8.17, 1.01, 16.84], [-8.73, 4.77, 16.84], [-6.0, 1.08, 16.84], [-8.17, 3.86, 18.51], [-10.89, 1.99, 18.51], [-6.22, 3.76, 18.51], [-8.95, 2.09, 18.51], [-10.9, 4.84, 20.18], [-8.17, 1.01, 20.18], [-8.73, 4.77, 20.18], [-6.0, 1.08, 20.18], [-8.17, 3.86, 21.85], [-10.89, 1.99, 21.85], [-6.22, 3.76, 21.85], [-8.95, 2.09, 21.85], [-10.9, 4.84, 23.52], [-8.17, 1.01, 23.52], [-8.73, 4.77, 23.52], [-6.0, 1.08, 23.52], [-8.17, 3.87, 25.16], [0.0, 1.99, 25.16], [-6.22, 3.76, 25.22], [-8.96, 2.11, 25.15], [-10.89, 4.83, 27.01], [-8.11, 1.06, 26.8], [-8.73, 4.86, 26.78], [-5.94, 1.05, 26.87], [-8.14, 3.92, 28.36], [-10.87, 2.01, 28.29], [-6.24, 3.67, 28.65], [-9.0, 2.24, 28.3], [-6.77, 4.61, 49.17], [-4.69, 5.56, 48.87], [-6.47, 2.48, 48.75], [-9.01, 3.87, 48.49], [-8.45, 1.87, 47.8], [-3.06, 4.64, 47.79], [-7.14, 0.0, 47.28], [-10.3, 0.99, 46.92], [-5.07, 1.46, 47.06], [-1.36, 3.71, 46.72], [-2.82, 0.51, 46.61], [-10.02, 4.6, 46.52], [-4.52, 3.79, 46.46], [-7.79, 2.8, 46.02], [-6.58, 4.62, 45.42], [-1.13, 1.75, 45.65], [-5.29, 0.49, 44.9], [-8.59, 5.35, 44.55], [-3.02, 4.74, 44.49], [-10.44, 2.82, 44.37], [-0.91, 5.83, 44.18], [-8.31, 1.79, 44.0], [-2.72, 2.46, 43.99], [-6.05, 3.44, 43.67], [-4.77, 1.69, 43.07], [-10.22, 4.61, 43.07], [-3.49, 5.78, 42.46], [-6.79, 0.92, 42.14], [-1.29, 1.57, 42.1], [-8.59, 3.5, 41.93], [-10.0, 0.56, 41.75], [-6.42, 4.49, 41.59], [-0.9, 3.85, 41.55], [-4.2, 2.84, 41.23], [-2.93, 4.61, 40.63], [-8.38, 1.69, 40.63], [-1.65, 0.53, 40.02], [-4.95, 5.37, 39.7], [-10.33, 4.73, 39.66], [-6.75, 2.81, 39.49], [-8.16, 5.72, 39.32], [-4.56, 1.8, 39.15], [-9.96, 2.45, 39.11], [-2.36, 3.44, 38.79], [-1.08, 1.69, 38.18], [-6.53, 4.61, 38.19], [-10.7, 5.78, 37.58], [-3.1, 0.92, 37.26], [-8.49, 1.57, 37.22], [-4.9, 3.5, 37.05], [-6.31, 0.56, 36.87], [-2.73, 4.49, 36.71], [-8.11, 3.85, 36.67], [-0.5, 2.84, 36.35], [-10.13, 4.61, 35.75], [-4.68, 1.69, 35.74], [-8.78, 0.46, 35.22], [-1.25, 5.4, 34.68], [-6.66, 4.78, 34.77], [-3.11, 2.94, 34.65], [-4.56, 5.77, 34.38], [-1.01, 1.85, 34.16], [-6.29, 2.46, 34.36], [-9.69, 3.5, 33.87], [-8.32, 1.8, 33.57], [-2.97, 4.67, 33.17], [-7.07, 0.03, 32.62], [-10.03, 0.92, 32.44], [-5.14, 1.61, 32.35], [-1.33, 3.44, 32.14], [-2.78, 0.81, 32.16], [-10.25, 4.6, 31.86], [-4.52, 3.78, 31.78], [-7.46, 2.84, 31.77], [-6.37, 4.54, 30.84], [-1.93, 1.99, 30.6], [-6.0, 0.86, 30.05], [-8.58, 4.81, 29.99], [-0.19, 1.03, 29.88], [-8.52, 1.3, 30.37]], "largest_force_eV_per_A": 0.015}, "notes_on_the_results": {"warnings": ["LaYO₃'s bare levels, and so the dipole, are those of its partly filled plane, and may be far from a real surface's. So may the line-up, where the crystals hardly bond.", "The joined cell has rearranged, moving an atom of O in LaYO₃ by 2.0 Å, and another search could end elsewhere."]}, "run_times": ["structure search with the learned potential PET-MAD and D3 (192 atoms): 540 s on 16 vCPUs (AMD EPYC).", "r²SCAN+rVV10 potentials and edges of a bulk crystal in our DFT code, 2 runs (8 to 20 atoms): 4 to 8 s each on 16 vCPUs (AMD EPYC).", "HSE06 band edges of a bulk crystal in our DFT code (8 atoms): 22 s on 16 vCPUs (AMD EPYC).", "HSE06 band edges of a bulk crystal in our DFT code (20 atoms): 29 s on 60 vCPUs (AMD EPYC).", "r²SCAN+rVV10 relaxation of a slab in our DFT code, 5 runs (80 to 192 atoms): 122 to 728 s each on 16 vCPUs (Intel Xeon).", "r²SCAN+rVV10 single point of a slab in our DFT code, 5 runs (80 to 192 atoms): 48 to 237 s each on 16 vCPUs (AMD EPYC, Intel Xeon)."]}